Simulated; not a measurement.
{"subject": "Diffusion of N as an interstitial along the coincidence interface of tetragonal MoSi2(110) with two sheets of graphene", "series": ["Interstitials diffusing along the coincidence interface of tetragonal MoSi2(110) with two sheets of graphene, in which the moving element changes", "Diffusion of N as an interstitial along interfaces of MoSi2 (C11b), in which the liner or cap changes"], "method": "Plane-wave PAW r²SCAN+rVV10, at a cutoff of 510 eV, with no spin–orbit coupling, zero-point energy, tunnelling or entropy. The periodic cell has 124 sites and one defect, 9.0 Å from its images. Its size is fixed, as are the atoms at its second interface, 14.6 Å away through the MoSi2 and 6.7 Å on the other side. The sheets were kept from sliding as a whole. The perfect crystal's cell has 81 sites, and meshes that are about as dense. The perfect crystal's lowest form was also relaxed in r²SCAN in a cell of 432 sites. That changes its lowest energy by -0.02 eV in r²SCAN, -0.03 eV in RPBE and -0.03 eV in rev-vdW-DF2, and the segregation energies count from there. r²SCAN+rVV10 takes r²SCAN's change. RPBE+D4 takes RPBE's change. The perfect crystal's barriers are still the smaller cell's. A learned potential proposed the defect's forms and the hops between them, some of several atoms at once, from 4.5 Å into the MoSi2, where heights are negative, to 1.0 Å beyond the interface. The guest wasn't tried on the sites of the C or inside that, where it may lie lower. An optimiser of ours then relaxed on r²SCAN+rVV10's forces the forms that might be lowest, and the forms and saddles of the lowest routes, aiming at 0.03 eV/Å, on 6 k-points and with a Gaussian smearing of 0.25 eV. Those runs had no spin. Hops in which atoms pass from site to site in a ring round the cell, or that take an antisite about half its width from the rest of the defect, were left out. Each relaxed hop was traced from end to end, in steps that move no atom by more than about 1 Å, so a short one may have no points but its ends and its top. No frequencies were calculated. Each energy is a single point on 36 k-points, with a search for lower electronic states, extrapolated from a smearing of 0.15 eV. There the program solves a few k-points and interpolates to the rest, and the search's trials take a coarser mesh. The other methods are such single points on r²SCAN+rVV10's deciding structures, on 36 k-points, scaled to their own volume of MoSi2: rev-vdW-DF2 (480 eV, lengths × 1.0065) and RPBE+D4 (480 eV, lengths × 0.9919). Lengths, charges and moments are r²SCAN+rVV10's. A route is a chain of hops that carries N on without end, at least partly along the named direction, and its migration barrier is its highest point over that defect's lowest form. Each migration barrier counts from the lowest state in its own cell, so where the interface binds the mover it can have a higher one than the crystal and still carry more.", "known_errors": "In random cases without a gap, a second search, twice as hard and on another potential, changed the easiest direction's value by 0.03 eV on average (2% of the mean value), and by over 0.1 eV in 4 of 32, and the other direction's by 0.02 eV on average (1% of the mean value), and by over 0.1 eV in 3 of 32. In tests, mostly of metals' grain boundaries, a new search in a cell of about twice the area changed the easiest direction's value by 0.15 eV on average (8% of the mean value), and by over 0.1 eV in 7 of 12, and the other direction's by 0.13 eV on average (6% of the mean value), and by over 0.1 eV in 3 of 11. One ordered boundary or interface at 0 K isn't a real one, which is more disordered and has many routes. In MoSi2 and WSi2 a defect's energy can converge slowly with the cell's size. So a weak binding's sign may differ at a lower coverage. ", "lab_check": "This sort missed its lab check, of activation energies along wires' interfaces. Differences between liners or caps were off by 0.39 eV, or 128% of their measured size. Real liners and caps are often amorphous, and ours are crystals.", "clean_interface": {"method": "r²SCAN+rVV10", "surface_cells_of_wire_and_partner": [4, 13], "angle_between_their_shortest_lattice_vectors_deg": 13.9, "wire_strain_percent": 0, "partner_principal_strains_percent": [2.1, 1.8], "wire_thickness_A": 14.6, "partner_thickness_A": 6.7, "wire_atoms_in_a_full_layer": 12, "wire_atoms_added_at_the_interface": 0, "wires_outer_layers": [{"atoms": 12, "spacing_from_the_partners_first_layer_A": 3.38}], "pairs_across_the_interface": {"Mo-C": {"shortest_A": 3.4}, "Si-C": {"shortest_A": 3.37}}, "work_of_separation_J_m2": 0.48, "work_of_parting_one_layer_within_the_wire_J_m2": 4.67, "found_by": "learned potentials' searches over translations and the number of the wire's formula units, with the lowest forms relaxed in r²SCAN+rVV10. The orientation and termination were chosen, and the interface was kept sharp."}, "in_the_perfect_crystal": [{"defect": "N as an interstitial", "searched": {"PET-MAD": {"starts": 30, "forms": 4, "paths": 131}, "r²SCAN+rVV10": {"forms": 1, "paths": 3, "further_tops_looked_at": 1}}, "forms": [{"form": "A", "N": {"neighbours_A": {"Si": [1.75, 1.75], "Mo": [2.04, 2.04]}, "next_atom_beyond_those_A": 2.47, "Voronoi_volume_A3": 8.5, "Bader_charge_e": -2.16}, "over_the_lowest_form_eV": {"r²SCAN+rVV10": 0.0}}], "main_hops": [{"hop": 1, "between_forms": ["A", "A"], "atoms_that_move_A": [["N", 2.26]], "N_at_the_top": {"neighbours_A": {"Si": [1.63, 1.79], "Mo": [1.92]}, "next_atom_beyond_those_A": 2.34, "Voronoi_volume_A3": 9.0, "Bader_charge_e": -2.15}, "top_over_its_two_ends_eV": {"r²SCAN+rVV10": [1.03, 1.03]}, "top_over_the_lowest_form_eV": {"r²SCAN+rVV10": 1.03}}], "lowest_route_in_any_direction": {"hops_in_a_repeat": 3, "repeat_A": 3.2, "highest_hop": 1, "migration_barrier_eV": {"r²SCAN+rVV10": 1.03, "rev-vdW-DF2": 1.03, "RPBE+D4": 1.21}}}], "at_the_interface": [{"defect": "N as an interstitial", "searched": {"PET-MAD": {"starts": 204, "forms": 56, "paths": 71}, "r²SCAN+rVV10": {"forms": 12, "paths": 6, "further_tops_looked_at": 8}}, "forms": [{"form": "A", "N": {"height_A": -0.91, "neighbours_A": {"Si": [1.72, 1.73]}, "next_atom_beyond_those_A": 2.37, "Voronoi_volume_A3": 12.5, "Bader_charge_e": -2.1}, "over_the_lowest_form_eV": {"r²SCAN+rVV10": 0.0}}, {"form": "B", "N": {"height_A": -0.92, "neighbours_A": {"Si": [1.72, 1.72]}, "next_atom_beyond_those_A": 2.38, "Voronoi_volume_A3": 12.3, "Bader_charge_e": -2.11}, "over_the_lowest_form_eV": {"r²SCAN+rVV10": 0.02}}, {"form": "C", "N": {"height_A": -0.91, "neighbours_A": {"Si": [1.72, 1.73]}, "next_atom_beyond_those_A": 2.38, "Voronoi_volume_A3": 12.6, "Bader_charge_e": -2.1}, "over_the_lowest_form_eV": {"r²SCAN+rVV10": 0.03}}, {"form": "D", "N": {"height_A": -0.92, "neighbours_A": {"Si": [1.73, 1.73]}, "next_atom_beyond_those_A": 2.38, "Voronoi_volume_A3": 12.5, "Bader_charge_e": -2.1}, "over_the_lowest_form_eV": {"r²SCAN+rVV10": 0.04}}, {"form": "E", "N": {"height_A": -0.92, "neighbours_A": {"Si": [1.73, 1.73]}, "next_atom_beyond_those_A": 2.36, "Voronoi_volume_A3": 12.7, "Bader_charge_e": -2.1}, "over_the_lowest_form_eV": {"r²SCAN+rVV10": 0.06}}, {"form": "F", "N": {"height_A": -0.69, "neighbours_A": {"Si": [1.75, 1.75]}, "next_atom_beyond_those_A": 2.39, "Voronoi_volume_A3": 13.0, "Bader_charge_e": -2.04}, "over_the_lowest_form_eV": {"r²SCAN+rVV10": 0.7}}, {"form": "G", "N": {"height_A": -0.69, "neighbours_A": {"Si": [1.75, 1.75]}, "next_atom_beyond_those_A": 2.48, "Voronoi_volume_A3": 12.9, "Bader_charge_e": -2.05}, "over_the_lowest_form_eV": {"r²SCAN+rVV10": 0.71}}], "main_hops": [{"hop": 1, "between_forms": ["G", "C"], "atoms_that_move_A": [["N", 2.26]], "N_at_the_top": {"height_A": -0.63, "neighbours_A": {"Si": [1.74], "Mo": [1.85]}, "next_atom_beyond_those_A": 2.52, "Voronoi_volume_A3": 13.2, "Bader_charge_e": -1.53}, "top_over_its_two_ends_eV": {"r²SCAN+rVV10": [0.82, 1.5]}, "top_over_the_lowest_form_eV": {"r²SCAN+rVV10": 1.53}}, {"hop": 2, "between_forms": ["F", "C"], "atoms_that_move_A": [["N", 2.31]], "N_at_the_top": {"height_A": -0.63, "neighbours_A": {"Si": [1.74], "Mo": [1.85]}, "next_atom_beyond_those_A": 2.54, "Voronoi_volume_A3": 13.3, "Bader_charge_e": -1.53}, "top_over_its_two_ends_eV": {"r²SCAN+rVV10": [0.83, 1.51]}, "top_over_the_lowest_form_eV": {"r²SCAN+rVV10": 1.53}}, {"hop": 3, "between_forms": ["F", "D"], "atoms_that_move_A": [["N", 2.22]], "N_at_the_top": {"height_A": -0.64, "neighbours_A": {"Si": [1.73], "Mo": [1.85]}, "next_atom_beyond_those_A": 2.54, "Voronoi_volume_A3": 13.0, "Bader_charge_e": -1.53}, "top_over_its_two_ends_eV": {"r²SCAN+rVV10": [0.83, 1.5]}, "top_over_the_lowest_form_eV": {"r²SCAN+rVV10": 1.54}}, {"hop": 4, "between_forms": ["G", "D"], "atoms_that_move_A": [["N", 2.27]], "N_at_the_top": {"height_A": -0.64, "neighbours_A": {"Si": [1.73], "Mo": [1.85]}, "next_atom_beyond_those_A": 2.57, "Voronoi_volume_A3": 13.1, "Bader_charge_e": -1.53}, "top_over_its_two_ends_eV": {"r²SCAN+rVV10": [0.87, 1.54]}, "top_over_the_lowest_form_eV": {"r²SCAN+rVV10": 1.58}}], "lowest_route_along_[-111]": {"hops_in_a_repeat": 4, "repeat_A": {"[-111]": 4.49, "the normal to [-111]": 7.82}, "highest_hop": 4, "migration_barrier_eV": {"r²SCAN+rVV10": 1.58, "rev-vdW-DF2": 1.28, "RPBE+D4": 1.46}}, "lowest_route_along_the_normal_to_[-111]": {"hops_in_a_repeat": 4, "repeat_A": {"[-111]": 4.49, "the normal to [-111]": 7.82}, "highest_hop": 4, "migration_barrier_eV": {"r²SCAN+rVV10": 1.58, "rev-vdW-DF2": 1.28, "RPBE+D4": 1.46}}}], "result": {"in the perfect crystal": {"migration_barrier_eV": {"r²SCAN+rVV10": 1.03, "rev-vdW-DF2": 1.03, "RPBE+D4": 1.21}}, "along [-111]": {"migration_barrier_eV": {"r²SCAN+rVV10": 1.58, "rev-vdW-DF2": 1.28, "RPBE+D4": 1.46}}, "along the normal to [-111]": {"migration_barrier_eV": {"r²SCAN+rVV10": 1.58, "rev-vdW-DF2": 1.28, "RPBE+D4": 1.46}}, "segregation_energy_eV_negative_if_bound": {"r²SCAN+rVV10": -4.47, "rev-vdW-DF2": -3.82, "RPBE+D4": -4.09}, "easiest_top_over_the_lowest_state_in_the_perfect_crystal_eV": {"r²SCAN+rVV10": -2.89, "rev-vdW-DF2": -2.54, "RPBE+D4": -2.64}, "easiest_direction_less_the_perfect_crystal_eV": {"r²SCAN+rVV10": 0.55, "rev-vdW-DF2": 0.25, "RPBE+D4": 0.25}, "agreement": "The methods agree on the sign. In r²SCAN+rVV10, rev-vdW-DF2 and RPBE+D4 the migration barrier is higher along the interface. They span 0.30 eV, or 55% of the largest.", "with_the_segregation_energy_counted": {"about": "That difference plus the segregation energy is the change in the activation energy of the flux that this defect carries, while it's dilute and in equilibrium with the perfect crystal. A strongly bound one soon fills its sites, and then gains less. Another defect may carry more.", "easiest_direction_less_the_perfect_crystal_eV": {"r²SCAN+rVV10": -3.92, "rev-vdW-DF2": -3.57, "RPBE+D4": -3.85}, "agreement": "The methods agree on the sign. In r²SCAN+rVV10, rev-vdW-DF2 and RPBE+D4 that flux has a lower activation energy along the interface. They span 0.35 eV, or 9% of the largest."}, "log10_rates": {"about": "The common logarithm of (kT/h) exp(−E/kT), per second, with that migration barrier as E. The prefactor is assumed, and entropies and correlation are left out, so it may be off by a few powers of ten. It's for a defect that is already there.", "at_100_C": {"easiest direction": {"r²SCAN+rVV10": -8.4, "rev-vdW-DF2": -4.4, "RPBE+D4": -6.8, "spread": 4.0}, "perfect crystal": {"r²SCAN+rVV10": -1.0, "rev-vdW-DF2": -1.0, "RPBE+D4": -3.5, "spread": 2.5}}, "at_400_C": {"easiest direction": {"r²SCAN+rVV10": 1.3, "rev-vdW-DF2": 3.6, "RPBE+D4": 2.2, "spread": 2.3}, "perfect crystal": {"r²SCAN+rVV10": 5.4, "rev-vdW-DF2": 5.4, "RPBE+D4": 4.1, "spread": 1.3}}}}, "structures": {"of": "N as an interstitial, at the interface, relaxed in r²SCAN+rVV10", "cell_A": [[9.0194, 0.0, 0.0], [4.4882, 7.8234, 0.0], [0.1431, -0.2157, 21.3268]], "interface_at_z_A": 10.66, "symbols": "Mo Si Si Mo Si Si Mo Si Si Mo Si Si C C C C C C C C C C C C C C C C C C C C C C C C C C Mo Si Si Mo Si Si Mo Si Si Mo Si Si Mo Si Si Mo Si Si Mo Si Si Mo Si Si Mo Si Si Mo Si Si Mo Si Si Mo Si Si Mo Si Si Mo Si Si Mo Si Si Mo Si Si Mo Si Si Mo Si Si Mo Si Si Mo Si Si C C C C C C C C C C C C C C C C C C C C C C C C C C N", "lowest_form_A": [[5.04, 6.82, 19.1], [2.82, 0.32, 19.05], [9.53, 1.59, 19.06], [9.53, 6.83, 19.11], [7.34, 0.31, 19.06], [5.02, 1.59, 19.06], [2.79, 2.92, 19.11], [5.07, 4.23, 19.06], [11.77, 5.51, 19.04], [7.3, 2.9, 19.11], [9.58, 4.23, 19.07], [7.26, 5.5, 19.06], [2.66, 0.58, 15.69], [3.69, 1.58, 15.7], [3.34, 2.98, 15.72], [4.38, 3.99, 15.7], [4.03, 5.39, 15.7], [5.07, 6.4, 15.72], [5.08, 1.18, 15.7], [6.12, 2.18, 15.69], [5.77, 3.59, 15.69], [6.81, 4.59, 15.68], [6.46, 5.99, 15.69], [7.5, 7.0, 15.69], [7.51, 1.78, 15.69], [8.55, 2.78, 15.69], [8.2, 4.19, 15.68], [9.24, 5.19, 15.68], [8.88, 6.6, 15.71], [9.92, 7.6, 15.71], [9.94, 2.38, 15.69], [10.97, 3.39, 15.7], [10.62, 4.79, 15.68], [11.66, 5.79, 15.69], [11.31, 7.2, 15.7], [7.86, 0.38, 15.69], [0.23, -0.02, 15.7], [1.27, 0.98, 15.69], [6.17, 4.87, 21.31], [8.43, 6.18, 21.27], [6.14, 7.47, 21.27], [10.68, 4.87, 21.31], [3.92, 6.18, 21.27], [10.65, 7.47, 21.27], [3.92, 0.96, 21.31], [6.19, 2.27, 21.27], [3.9, 3.56, 21.27], [8.43, 0.95, 21.31], [1.68, 2.27, 21.27], [8.41, 3.55, 21.27], [7.16, 3.13, 2.22], [9.41, 4.43, 2.22], [7.14, 5.73, 2.22], [2.65, 3.13, 2.22], [4.9, 4.43, 2.22], [11.65, 5.73, 2.22], [9.4, 7.04, 2.22], [7.17, 0.52, 2.22], [4.9, 1.82, 2.22], [4.89, 7.04, 2.22], [2.66, 0.52, 2.22], [9.41, 1.82, 2.22], [8.29, 1.17, 4.47], [1.53, 2.48, 4.47], [8.28, 3.77, 4.47], [3.78, 1.18, 4.47], [6.04, 2.48, 4.48], [3.77, 3.78, 4.48], [10.54, 5.08, 4.47], [3.78, 6.39, 4.47], [10.52, 7.69, 4.47], [6.03, 5.08, 4.48], [8.28, 6.39, 4.48], [6.01, 7.69, 4.47], [4.9, 7.04, 6.71], [2.67, 0.53, 6.75], [9.42, 1.82, 6.75], [9.4, 7.04, 6.71], [7.19, 0.52, 6.74], [4.9, 1.81, 6.74], [2.65, 3.14, 6.72], [4.91, 4.45, 6.74], [11.64, 5.74, 6.74], [7.16, 3.12, 6.73], [9.41, 4.44, 6.75], [7.14, 5.72, 6.75], [6.0, 5.07, 8.9], [8.25, 6.43, 8.95], [6.05, 7.64, 8.95], [10.49, 5.11, 8.9], [12.81, 6.43, 8.99], [10.52, 7.65, 8.98], [3.81, 1.18, 8.9], [6.23, 2.34, 8.97], [3.59, 3.92, 8.97], [8.35, 1.15, 8.9], [1.53, 2.51, 9.01], [8.28, 3.75, 9.02], [2.65, 0.56, 12.41], [4.04, 0.16, 12.42], [3.34, 2.97, 12.45], [4.73, 2.57, 12.48], [4.03, 5.38, 12.42], [5.42, 4.97, 12.43], [5.08, 1.17, 12.45], [6.47, 0.76, 12.43], [5.77, 3.57, 12.47], [7.16, 3.17, 12.45], [6.46, 5.98, 12.41], [7.84, 5.58, 12.41], [7.5, 1.76, 12.42], [8.9, 1.36, 12.39], [8.19, 4.17, 12.42], [9.58, 3.77, 12.4], [8.88, 6.58, 12.41], [10.27, 6.18, 12.4], [9.94, 2.37, 12.4], [2.31, 1.97, 12.42], [10.62, 4.77, 12.39], [2.99, 4.37, 12.42], [11.31, 7.18, 12.41], [12.7, 6.78, 12.41], [0.23, -0.04, 12.4], [6.1, 7.38, 12.4], [4.9, 3.12, 9.75]], "top_of_the_easiest_route_A": [[5.04, 6.82, 19.1], [2.82, 0.32, 19.05], [9.53, 1.59, 19.06], [9.53, 6.83, 19.11], [7.34, 0.31, 19.06], [5.02, 1.59, 19.06], [2.79, 2.92, 19.11], [5.07, 4.23, 19.06], [11.77, 5.51, 19.04], [7.3, 2.9, 19.11], [9.58, 4.23, 19.07], [7.26, 5.5, 19.06], [2.66, 0.58, 15.69], [3.69, 1.58, 15.7], [3.34, 2.98, 15.72], [4.38, 3.99, 15.7], [4.03, 5.39, 15.7], [5.07, 6.4, 15.72], [5.08, 1.18, 15.7], [6.12, 2.18, 15.69], [5.77, 3.59, 15.69], [6.81, 4.59, 15.68], [6.46, 5.99, 15.69], [7.5, 7.0, 15.69], [7.51, 1.78, 15.69], [8.55, 2.78, 15.69], [8.2, 4.19, 15.68], [9.24, 5.19, 15.68], [8.88, 6.6, 15.71], [9.92, 7.6, 15.71], [9.94, 2.38, 15.69], [10.97, 3.39, 15.7], [10.62, 4.79, 15.68], [11.66, 5.79, 15.69], [11.31, 7.2, 15.7], [7.86, 0.38, 15.69], [0.23, -0.02, 15.7], [1.27, 0.98, 15.69], [6.16, 4.87, 21.31], [8.43, 6.18, 21.27], [6.14, 7.47, 21.26], [10.67, 4.87, 21.3], [3.92, 6.18, 21.26], [10.65, 7.47, 21.27], [3.92, 0.96, 21.3], [6.19, 2.27, 21.27], [3.9, 3.56, 21.27], [8.43, 0.95, 21.3], [1.68, 2.27, 21.27], [8.41, 3.55, 21.27], [7.15, 3.13, 2.21], [9.41, 4.43, 2.21], [7.14, 5.73, 2.22], [2.64, 3.13, 2.21], [4.9, 4.43, 2.21], [11.65, 5.73, 2.22], [9.4, 7.04, 2.21], [7.16, 0.52, 2.21], [4.89, 1.82, 2.21], [4.89, 7.04, 2.21], [2.66, 0.52, 2.21], [9.4, 1.82, 2.21], [8.28, 1.17, 4.46], [1.52, 2.48, 4.46], [8.27, 3.77, 4.46], [3.77, 1.17, 4.46], [6.03, 2.48, 4.46], [3.76, 3.77, 4.46], [10.53, 5.08, 4.46], [3.77, 6.39, 4.46], [10.51, 7.68, 4.47], [6.02, 5.08, 4.46], [8.28, 6.39, 4.47], [6.01, 7.69, 4.46], [4.89, 7.04, 6.69], [2.66, 0.52, 6.74], [9.39, 1.81, 6.73], [9.4, 7.03, 6.72], [7.18, 0.52, 6.72], [4.89, 1.81, 6.73], [2.64, 3.13, 6.7], [4.9, 4.43, 6.74], [11.66, 5.73, 6.69], [7.15, 3.12, 6.68], [9.41, 4.43, 6.74], [7.14, 5.72, 6.74], [6.02, 5.07, 8.87], [8.07, 6.54, 9.03], [5.92, 7.7, 9.0], [10.54, 5.06, 8.9], [12.82, 6.36, 8.93], [10.47, 7.81, 8.95], [3.75, 1.2, 8.87], [6.01, 2.51, 8.96], [3.73, 3.76, 9.0], [8.25, 1.17, 8.88], [1.54, 2.48, 8.95], [8.17, 3.72, 8.98], [2.66, 0.56, 12.46], [4.05, 0.16, 12.49], [3.35, 2.97, 12.46], [4.73, 2.56, 12.45], [4.03, 5.38, 12.45], [5.42, 4.97, 12.43], [5.08, 1.16, 12.47], [6.47, 0.76, 12.47], [5.77, 3.57, 12.44], [7.16, 3.17, 12.46], [6.46, 5.98, 12.45], [7.85, 5.58, 12.51], [7.51, 1.76, 12.44], [8.9, 1.36, 12.43], [8.2, 4.17, 12.49], [9.59, 3.77, 12.49], [8.89, 6.58, 12.54], [10.28, 6.18, 12.54], [9.94, 2.37, 12.45], [2.31, 1.96, 12.46], [10.62, 4.77, 12.51], [2.99, 4.37, 12.47], [11.31, 7.18, 12.49], [12.7, 6.78, 12.46], [0.23, -0.04, 12.44], [6.11, 7.38, 12.45], [9.27, 5.79, 10.02]]}, "run_times": ["r²SCAN+rVV10 stresses of the perfect crystal, for its lattice, in the DFT code (3 atoms): 45 s on 16 vCPUs (AMD EPYC).", "search for forms and paths on the learned potential PET-MAD (125 atoms): 929 s on 16 vCPUs (Intel Xeon).", "r²SCAN+rVV10 relaxations of forms, paths and saddles in the DFT code, 8 runs (125 atoms): 11 to 162 s each on one H100.", "force constants on the learned potential PET-MAD, from which DFT's optimiser starts, 7 runs (125 atoms): 36 to 177 s each on 8 vCPUs (AMD EPYC, Intel Xeon).", "search for forms and paths on the learned potential PET-MAD, 10 runs (82 to 125 atoms): 2 to 1,040 s each on 8 vCPUs (AMD EPYC, Intel Xeon).", "r²SCAN+rVV10 single point, with a search for lower electronic states, in the DFT code, 12 runs (124 to 125 atoms): 27 to 51 s each on one H100.", "rev-vdW-DF2 stresses of the perfect crystal, for its lattice, in the DFT code (3 atoms): 36 s on 16 vCPUs (Intel Xeon).", "rev-vdW-DF2 single point, with a search for lower electronic states, in the DFT code, 10 runs (81 to 125 atoms): 142 to 457 s each on 8 vCPUs (AMD EPYC, AMD EPYC 9755, Intel Xeon).", "RPBE+D4 stresses of the perfect crystal, for its lattice, in the DFT code (3 atoms): 41 s on 16 vCPUs (AMD EPYC).", "RPBE+D4 single point, with a search for lower electronic states, in the DFT code, 8 runs (81 to 125 atoms): 197 to 396 s each on 8 vCPUs (AMD EPYC 9755).", "r²SCAN+rVV10 relaxations of forms, paths and saddles in the DFT code, 5 runs (82 atoms): 35 to 2,333 s each on 8 vCPUs (AMD EPYC 9755).", "r²SCAN+rVV10 single point, with a search for lower electronic states, in the DFT code, 3 runs (81 to 82 atoms): 394 to 680 s each on 8 vCPUs (AMD EPYC 9755).", "r²SCAN relaxation (82 atoms): 100 s on 8 vCPUs (AMD EPYC).", "r²SCAN single point, with a search for lower electronic states, in the DFT code, 2 runs (81 to 82 atoms): 309 to 420 s each on 8 vCPUs (AMD EPYC).", "PBEsol stresses of the perfect crystal, for its lattice, in the DFT code (3 atoms): 20 s on 16 vCPUs (AMD EPYC).", "PBEsol single point, with a search for lower electronic states, in the DFT code, 2 runs (81 to 82 atoms): 178 to 192 s each on 8 vCPUs (AMD EPYC, Intel Xeon).", "RPBE stresses of the perfect crystal, for its lattice, in the DFT code (3 atoms): 19 s on 16 vCPUs (AMD EPYC).", "RPBE single point, with a search for lower electronic states, in the DFT code, 2 runs (81 to 82 atoms): 123 to 181 s each on 8 vCPUs (AMD EPYC).", "r²SCAN relaxation (433 atoms): 20 s on one H100.", "r²SCAN single point, with a search for lower electronic states, in the DFT code, 2 runs (432 to 433 atoms): 74 to 118 s each on one H100.", "PBEsol single point, with a search for lower electronic states, in the DFT code, 2 runs (432 to 433 atoms): 28 to 38 s each on one H100.", "RPBE single point, with a search for lower electronic states, in the DFT code, 2 runs (432 to 433 atoms): 32 to 40 s each on one H100.", "rev-vdW-DF2 single point, with a search for lower electronic states, in the DFT code, 2 runs (432 to 433 atoms): 28 to 55 s each on one H100."]}